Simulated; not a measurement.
{"series": "Adsorption of the compounds MCl4 on bare MgO(100), beyond DFT", "what_changes": "the central atom M", "about": "These values are gathered from the members' own records, and the series may have further members that aren't given here. A pair of members is compared in the methods that have both. The methods disagree on it if two put it in opposite orders, each by more than any stated margin, and it's otherwise too close to tell if one is within that margin. Signs are counted likewise. A percentage is null where the mean size is within the margin. Agreement between methods doesn't show that they're right.", "quantities": [{"quantity": "adsorption energy, in eV", "methods_and_checks": ["Plane-wave PAW DFT, with one adsorbate in a periodic slab's cell. A learned potential proposed the poses, r²SCAN+rVV10 relaxed the best, and the other functionals took its lowest structure, which they relaxed again on metals and left as it was elsewhere, so another form may be lower in them. Each value is for the lowest structure found in which the adsorbate stays whole, counted from the clean slab and the free adsorbate, and is negative for binding. A member that reacted in every start, or in effect in its lowest structure, is missing. Reactions weren't searched for and no barrier was calculated, so a member with no remark on a lower product may be only metastable too. Members can also differ in their cell, as each one's coverage shows, and unlike surfaces in their slab's thickness and in how fully they're ended. The methods beyond DFT are single points on r²SCAN+rVV10's structures. The RPA takes the whole slab and PBEsol's orbitals, and rSE adds renormalised single excitations. A CCSD(T)-corrected value is RPA+rSE's on the slab, or failing that r²SCAN+rVV10's, plus CCSD(T)'s difference from it on a capped cluster."], "members": [{"member": "SiCl4", "note": "0.7 per nm²; Si bonded to the surface's O at 1.65 Å, with 1 Mg–O bond of the slab opened; in r²SCAN+rVV10 its class is unchecked against measurements; in RPA+rSE its class is unchecked against measurements", "RPA+rSE": -1.4, "RPA": -1.16, "r²SCAN+rVV10": -1.56, "rev-vdW-DF2": -1.27, "RPBE-D3": -1.39, "HSE06-D3": -2.01, "ωB97M-V": -1.61}, {"member": "TiCl4", "note": "0.7 per nm²; Ti bonded to the surface's O at 1.77 Å, with 1 Mg–O bond of the slab opened; in r²SCAN+rVV10 its class is unchecked against measurements; in RPA+rSE its class is unchecked against measurements", "RPA+rSE": -2.26, "RPA": -1.95, "r²SCAN+rVV10": -2.31, "rev-vdW-DF2": -1.89, "RPBE-D3": -2.06, "HSE06-D3": -2.85, "ωB97M-V": -2.41}, {"member": "HfCl4", "note": "0.7 per nm²; Hf bonded to the surface's O at 1.92 Å, with 1 Mg–O bond of the slab opened; in r²SCAN+rVV10 its class is unchecked against measurements; in RPA+rSE its class is unchecked against measurements", "RPA+rSE": -2.38, "RPA": -2.13, "r²SCAN+rVV10": -2.46, "rev-vdW-DF2": -2.03, "RPBE-D3": -2.16, "HSE06-D3": -2.95, "ωB97M-V": -2.57}], "agreement": {"margin": 0.05, "all methods": {"on_each_member's_sign": {"agree": 3, "disagree": 0}, "on_each_pair's_order": {"agree": 3, "disagree": 0}}, "RPA against RPA+rSE": {"on_each_member's_sign": {"agree": 3, "disagree": 0}, "on_each_pair's_order": {"agree": 3, "disagree": 0}, "mean_difference": 0.267, "mean_absolute_difference_as_percent_of_the_mean_size": 13.2, "mean_absolute_difference_in_changes_between_members_as_percent_of_their_mean_size": 7.1}, "r²SCAN+rVV10 against RPA+rSE": {"on_each_member's_sign": {"agree": 3, "disagree": 0}, "on_each_pair's_order": {"agree": 3, "disagree": 0}, "mean_difference": -0.0967, "mean_absolute_difference_as_percent_of_the_mean_size": 4.8, "mean_absolute_difference_in_changes_between_members_as_percent_of_their_mean_size": 11.2}, "rev-vdW-DF2 against RPA+rSE": {"on_each_member's_sign": {"agree": 3, "disagree": 0}, "on_each_pair's_order": {"agree": 3, "disagree": 0}, "mean_difference": 0.283, "mean_absolute_difference_as_percent_of_the_mean_size": 14.1, "mean_absolute_difference_in_changes_between_members_as_percent_of_their_mean_size": 24.5}, "RPBE-D3 against RPA+rSE": {"on_each_member's_sign": {"agree": 3, "disagree": 0}, "on_each_pair's_order": {"agree": 3, "disagree": 0}, "mean_difference": 0.143, "mean_absolute_difference_as_percent_of_the_mean_size": 7.1, "mean_absolute_difference_in_changes_between_members_as_percent_of_their_mean_size": 21.4}, "HSE06-D3 against RPA+rSE": {"on_each_member's_sign": {"agree": 3, "disagree": 0}, "on_each_pair's_order": {"agree": 3, "disagree": 0}, "mean_difference": -0.59, "mean_absolute_difference_as_percent_of_the_mean_size": 29.3, "mean_absolute_difference_in_changes_between_members_as_percent_of_their_mean_size": 4.1}, "ωB97M-V against RPA+rSE": {"on_each_member's_sign": {"agree": 3, "disagree": 0}, "on_each_pair's_order": {"agree": 3, "disagree": 0}, "mean_difference": -0.183, "mean_absolute_difference_as_percent_of_the_mean_size": 9.1, "mean_absolute_difference_in_changes_between_members_as_percent_of_their_mean_size": 6.1}}}]}